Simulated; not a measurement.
{"series": "On the (110) face of a rutile dioxide, Zn(CH₃)₂ converts the oxide: a metal atom leaves with CH₃ ligands, and the rest of the reagent stays", "what_changes": "the compound", "about": "These values are gathered from the members' own records, and the series may have further members that aren't given here. A pair of members is compared in the methods that have both. The methods disagree on it if two put it in opposite orders, each by more than any stated margin, and it's otherwise too close to tell if one is within that margin. Signs are counted likewise. A percentage is null where the mean size is within the margin. Agreement between methods doesn't show that they're right.", "quantities": [{"quantity": "the energy of the conversion, in eV", "methods_and_checks": ["A model of a step in thermal atomic layer etching. Materials and reagents are varied systematically, so this pair needn't be a known or workable etch. Each value is the energy of its equation's right side less the left, so a large positive one is a very unfavourable step. What isn't in square brackets is a gas. Each gas is the one written molecule, though some would condense or form dimers, as those of Al and Ga do strongly. A conversion counts from the free reagent and the bare surface, so it includes the binding of all that stays. The merely adsorbed reagent may lie far lower, so a negative value doesn't show that the oxide is etched. Plane-wave PAW DFT, with no zero-point terms. Learned potentials proposed the structures, r²SCAN+rVV10 converged them, and any other method is a single point on those. RPBE has no dispersion term, so can put a state that dispersion binds, as it does a large adsorbed molecule, far too high. This sort of step hasn't been checked against measurements on surfaces. With two or more ligands on the atom, one search alone can miss a far lower form. "], "members": [{"member": "SnO₂", "note": "[surface] + 2 Zn(CH₃)₂ → [converted surface] + Sn(CH₃)₄. Its own record lists a doubt.", "r²SCAN+rVV10": -1.96, "HSE06-D3(BJ)": -2.08, "rev-vdW-DF2": -1.28, "RPBE": -0.43, "ωB97M-V": -1.97}, {"member": "TiO₂", "note": "[surface] + 2 Zn(CH₃)₂ → [converted surface] + Ti(CH₃)₄. Its own record lists a doubt.", "r²SCAN+rVV10": 3.1, "HSE06-D3(BJ)": 3.19, "rev-vdW-DF2": 3.92, "RPBE": 4.81, "ωB97M-V": 3.27}], "agreement": {"margin": 0.03, "all methods but RPBE": {"on_each_member's_sign": {"agree": 2, "disagree": 0}, "on_each_pair's_order": {"agree": 1, "disagree": 0}}, "all methods": {"on_each_member's_sign": {"agree": 2, "disagree": 0}, "on_each_pair's_order": {"agree": 1, "disagree": 0}}, "HSE06-D3(BJ) against r²SCAN+rVV10": {"on_each_member's_sign": {"agree": 2, "disagree": 0}, "on_each_pair's_order": {"agree": 1, "disagree": 0}, "mean_difference": -0.015, "mean_absolute_difference_as_percent_of_the_mean_size": 4.2, "mean_absolute_difference_in_changes_between_members_as_percent_of_their_mean_size": 4.2}, "rev-vdW-DF2 against r²SCAN+rVV10": {"on_each_member's_sign": {"agree": 2, "disagree": 0}, "on_each_pair's_order": {"agree": 1, "disagree": 0}, "mean_difference": 0.75, "mean_absolute_difference_as_percent_of_the_mean_size": 29.6, "mean_absolute_difference_in_changes_between_members_as_percent_of_their_mean_size": 2.8}, "ωB97M-V against r²SCAN+rVV10": {"on_each_member's_sign": {"agree": 2, "disagree": 0}, "on_each_pair's_order": {"agree": 1, "disagree": 0}, "mean_difference": 0.08, "mean_absolute_difference_as_percent_of_the_mean_size": 3.6, "mean_absolute_difference_in_changes_between_members_as_percent_of_their_mean_size": 3.6}, "RPBE against r²SCAN+rVV10": {"on_each_member's_sign": {"agree": 2, "disagree": 0}, "on_each_pair's_order": {"agree": 1, "disagree": 0}, "mean_difference": 1.62, "mean_absolute_difference_as_percent_of_the_mean_size": 64.0, "mean_absolute_difference_in_changes_between_members_as_percent_of_their_mean_size": 3.6}}}]}